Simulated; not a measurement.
{"formula": "Ti5Ge3C", "space_group": "P6_3/mcm", "property": "Bader charges", "method": {"name": "r²SCAN, with Bader's analysis of the density", "program": "our DFT code", "known_error": "In our tests on over 100 crystals, our DFT code's and VASP's mean charges of an element differed by 0.01 e in the median, and by about 0.3 e at most, in perchlorates, where our DFT code's match a calculation with all the electrons."}, "notes": ["Sites are numbered by element in the order of the structure's list, and are given only where an element's atoms differ by 0.05 e or more.", "A Bader charge is not an oxidation state: in a salt it's usually smaller, and in an alloy it also counts how the atoms share the space.", "Our own script averages the atoms' charges, and gives any maximum of the density on a bond between two like atoms of a non-metal or metalloid to those atoms.", "Electrons between the atoms, as in an electride, count as an atom's unless the density has a maximum there."], "values": {"mean_charges_e": {"Ti": 1.32, "Ge": -1.6, "C": -1.83}, "charges_of_unlike_sites_e": {"Ti1": 1.12, "Ti2": 1.46}, "mean_basin_volumes_Å3": {"Ti": 10.3, "Ge": 22.0, "C": 12.2}}, "structure": {"cell": {"a": 7.535, "c": 5.273}, "sites": [["Ti", "4d", "1/3", "2/3", 0], ["Ti", "6g", 0.226, 0, 0.25], ["Ge", "6g", 0.5953, 0, 0.25], ["C", "2b", 0, 0, 0]], "relaxed_in": "r²SCAN", "starting_structure": "a guess, made by putting other elements into another crystal's structure, and relaxing or resizing it with learned potentials"}, "ground_state": {"method": "r²SCAN", "program": "our DFT code", "energy_above_hull_meV_per_atom": 0, "magnetic_order": "none"}, "run_times": {"this_property": ["Our DFT code, r²SCAN single point with Bader charges (18 atoms, 490 k-points): 13 s on 16 vCPUs (AMD EPYC)."]}}